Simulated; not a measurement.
{"series": "Slip in rock-salt PbTe", "what_changes": "the fault or slip", "about": "These values are gathered from the members' own records, and the series may have further members that aren't given here. A pair of members is compared in the methods that have both. The methods disagree on it if two put it in opposite orders, each by more than any stated margin, and it's otherwise too close to tell if one is within that margin. Signs are counted likewise. A percentage is null where the mean size is within the margin. Agreement between methods doesn't show that they're right.", "quantities": [{"quantity": "the highest energy on the straight path, in mJ/m²", "methods_and_checks": ["r²SCAN relaxed a member in our DFT code, with plane waves and PAW, and any other functional is a single point on that structure, scaled to its own volume but for HSE06 and TASK. The energy of slip hasn't been checked against measurements."], "members": [{"member": "slip by 1/2[1 -1 0] on (1 1 0)", "note": "Bonds far from the fault changed by up to 0.11 Å (3%), so the crystal is soft or unstable, and the energy depends on the cell's height.", "r2SCAN": 319.0, "HSE06": 292.0, "PBEsol": 386.0, "LDA": 440.0, "r2SCAN in VASP": 322.0}, {"member": "slip by 1/2[1 -1 0] on (1 1 1)", "note": "Bonds far from the fault changed by up to 0.16 Å (5%), so the crystal is soft or unstable, and the energy depends on the cell's height.", "r2SCAN": 408.0, "HSE06": 406.0, "PBEsol": 549.0, "LDA": 610.0}, {"member": "slip by 1/2[1 1 0] on (0 0 1)", "r2SCAN": 264.0, "HSE06": 266.0, "PBEsol": 285.0, "LDA": 311.0}, {"member": "slip by 1/6[-1 -1 2] on (1 1 1)", "note": "Bonds far from the fault changed by up to 0.15 Å (5%), so the crystal is soft or unstable, and the energy depends on the cell's height.", "r2SCAN": 259.0, "HSE06": 259.0, "PBEsol": 317.0, "LDA": 350.0}], "agreement": {"margin": 5.0, "all methods": {"on_each_member's_sign": {"agree": 4, "disagree": 0}, "on_each_pair's_order": {"agree": 5, "disagree": 1}}, "HSE06 against r2SCAN": {"on_each_member's_sign": {"agree": 4, "disagree": 0}, "on_each_pair's_order": {"agree": 5, "disagree": 0, "too_close_to_tell": 1}, "mean_difference": -6.75, "mean_absolute_difference_as_percent_of_the_mean_size": 2.5, "mean_absolute_difference_in_changes_between_members_as_percent_of_their_mean_size": 17.7}, "PBEsol against r2SCAN": {"on_each_member's_sign": {"agree": 4, "disagree": 0}, "on_each_pair's_order": {"agree": 5, "disagree": 0, "too_close_to_tell": 1}, "mean_difference": 71.8, "mean_absolute_difference_as_percent_of_the_mean_size": 23.0, "mean_absolute_difference_in_changes_between_members_as_percent_of_their_mean_size": 73.5}, "LDA against r2SCAN": {"on_each_member's_sign": {"agree": 4, "disagree": 0}, "on_each_pair's_order": {"agree": 5, "disagree": 0, "too_close_to_tell": 1}, "mean_difference": 115.0, "mean_absolute_difference_as_percent_of_the_mean_size": 36.9, "mean_absolute_difference_in_changes_between_members_as_percent_of_their_mean_size": 98.6}}}]}